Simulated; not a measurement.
{"title": "Diffusion of H through β-W, as an interstitial", "series": ["H in elemental metals, between the sites", "Light impurities in β-W, between the sites"], "method": "Plane-wave PAW DFT in VASP 6.6.1, in a neutral periodic cell of the ideal crystal, of fixed size, with no spin–orbit coupling. The supercells have no spin, though PBEsol tested the guest's main structures for a moment. The learned potentials PET-OMat-S 1.0 and PET-MAD-S 1.6 proposed structures and shaped the optimiser's steps, and give none of the values. r²SCAN relaxed them with quicker settings: a coarse 2×2×2 k-mesh, a smearing of 0.2 eV, a cutoff of 400 eV, and softer PAW datasets, some with fewer semicore shells. Those also gave the guest's force constants, by central differences with the host held still. Its final energies are single points at 500 eV, with the recommended or harder datasets, on a 4×4×4 mesh in the coarse mesh's density (Harris's energy), extrapolated from a smearing of 0.1 eV to none. For those each structure was given any symmetry that it had within 0.1 Å, and stretched to those datasets' lattice, which was relaxed at 800 eV. r²SCAN+rVV10, PBEsol and RPBE gave single points at those structures on the coarse mesh, stretched to each one's own lattice (for r²SCAN+rVV10 only to first order, by the pressure), and take r²SCAN's correction for the mesh and its force constants. Each relaxed its own gases and elements.", "search": "Between them the potentials found 6 forms and tried 82 paths. r²SCAN's runs on those that could matter numbered 7 for single points, 3 for relaxations and 3 for searches for saddles. Each new saddle that converged was followed down to its ends. Twenty random cases were searched again, harder and from another seed but with the same potentials. They gave no path that was over 0.02 eV (1%) lower. The guest may push out a host atom that stays near, but the crystal has no other defect. In a real film, grain boundaries are often much faster than the lattice.", "definitions": "A migration barrier is the highest saddle of the lowest path found on which the guest can travel without end in those directions, over its lowest form. Directions are on the conventional cell's three axes. The diffusivity is a lone interstitial's, from harmonic transition-state theory for each hop found, summed over the crystal's network of them. It counts only the guest's own vibrations, and leaves out the host's, tunnelling, recrossing, expansion, melting and changes of phase. The theory fails where a barrier is under a few kT, and an error of 0.1 eV is 0.75 decades at 400 °C. The activation energy and D₀ are those of the tangent to ln D against 1/kT. The permeability is the interstitials' steady flux times a film's thickness, with 1 bar of each named gas on one side and no guest on the other. It assumes a dilute solution, surfaces in equilibrium with the gases, and that no compound of the guest forms, so under a reactive gas it's only a coefficient, to be scaled down to the guest's real activity. A relaxation volume is the defect's swelling of the crystal at a fixed shape: the rise in the cell's pressure times its volume, over the bulk modulus for an even scaling of the perfect crystal. A free crystal's can differ much where the crystal is anisotropic or its atoms shift under pressure, and a small one even in sign. The strain energy is roughly what the even swelling would release, and hasn't been taken off.", "known_errors": "The main method was set against measurements of hydrogen in metals: 7 activation energies were off by 22% on average (0.05 eV, at worst 0.19, and 5 too high), and their changes between hosts by 44%, with the right sign in 11 of the 12 large ones; 6 diffusivities were off by 0.3 decades on average (at worst 0.6, and 4 too high). That missed our marks for the activation energies. Any other quantity here is unchecked. In tests, a still finer mesh moved barriers by up to 0.04 eV (3%) in eight cases, harder datasets at 600 eV by up to 0.01 eV (1%) in six, and a self-consistent density by as much in five. The fine mesh's own correction can be 0.2 eV (about 10%), so the path that the coarse one chose may not be quite the lowest. The cell's size wasn't tested. Relaxation volumes come from the coarse mesh, and were up to 12% off for five interstitials, and probably about 20% for copper's vacancy, though one doubtful test gave 50%. A hop that seemed to lie well under the highest had only one single point, which can miss its top.", "host": {"name": "β-W", "structure": "A15 (the β phase)", "space_group": "Pm-3n (223)", "r²SCAN lattice constants, Å": [5.061, 5.061, 5.061], "r²SCAN bulk modulus, under a uniform stretch with no relaxation, GPa": 316, "supercell": "128 sites, about 14 Å or more from their images"}, "traps": "In r²SCAN, a vacancy binds this guest by 0.92 eV. Such traps lower the effective diffusivity, but not the steady permeation by interstitials.", "values": {"migration barrier in all three dimensions, eV": {"static": {"r²SCAN": 0.28, "r²SCAN+rVV10": 0.29, "PBEsol": 0.3, "RPBE": 0.27}, "with zero-point energies": {"r²SCAN": 0.27, "r²SCAN+rVV10": 0.28, "PBEsol": 0.28, "RPBE": 0.25}}, "agreement": "r²SCAN, r²SCAN+rVV10, PBEsol and RPBE put the lowest static barrier from 0.27 to 0.30 eV, a spread of 11% of r²SCAN's value.", "diffusivity": {"log₁₀ D, with D in m²/s": {"100 °C": {"r²SCAN": -10.6, "r²SCAN+rVV10": -10.7, "PBEsol": -10.7, "RPBE": -10.3}, "400 °C": {"r²SCAN": -8.8, "r²SCAN+rVV10": -8.8, "PBEsol": -8.8, "RPBE": -8.7}, "800 °C": {"r²SCAN": -8.0, "r²SCAN+rVV10": -8.0, "PBEsol": -8.0, "RPBE": -7.9}}, "activation energy at 400 °C, eV": {"r²SCAN": 0.29, "r²SCAN+rVV10": 0.3, "PBEsol": 0.31, "RPBE": 0.28}, "log₁₀ D₀ at 400 °C, with D₀ in m²/s": {"r²SCAN": -6.6, "r²SCAN+rVV10": -6.6, "PBEsol": -6.5, "RPBE": -6.6}}, "r²SCAN's diffusivity of deuterium over that of H": {"100 °C": 0.82, "400 °C": 0.77, "800 °C": 0.73}, "log₁₀ of the permeability, in atoms m⁻¹ s⁻¹": {"under H₂": {"100 °C": {"r²SCAN": 7.2, "r²SCAN+rVV10": 7.6, "PBEsol": 9.6, "RPBE": 5.8}, "400 °C": {"r²SCAN": 12.5, "r²SCAN+rVV10": 12.7, "PBEsol": 13.8, "RPBE": 11.7}, "800 °C": {"r²SCAN": 14.9, "r²SCAN+rVV10": 15.1, "PBEsol": 15.8, "RPBE": 14.5}}}}, "the lowest form, in r²SCAN": {"form": "The guest lies 1.82 Å from the nearest site, which is one of W.", "guest's nearest atoms' distances, Å": {"W": [1.88, 1.89, 1.89, 1.89]}, "guest's Bader charge, e": -0.55, "guest's Bader volume, Å³": 3.5, "quanta of the guest's vibrations, meV": [134, 170, 170], "relaxation volume, Å³": 2.2, "strain energy of the fixed cell, eV": 0.0, "atoms around the guest (x y z from it, Å)": "W -1.08 -1.08 1.08; W 1.52 -1.11 -0.20; W -1.11 0.20 -1.52; W 0.20 1.52 1.11; W 1.47 1.47 -1.47; W -1.08 -2.35 -1.47; W 1.47 -1.08 2.35; W -2.35 1.47 1.08; W 1.47 -1.07 -2.73; W 2.73 1.47 1.07; W -1.07 2.73 -1.47"}, "the highest saddle for travel in all three dimensions, in r²SCAN": {"on a hop in which": "the guest moves 1.2 Å", "form": "The guest lies 1.68 Å from the nearest site, which is one of W.", "guest's nearest atoms' distances, Å": {"W": [1.77, 1.79, 1.8]}, "guest's Bader charge, e": -0.54, "guest's Bader volume, Å³": 3.4, "quanta of the guest's vibrations across the path, meV": [218, 231], "relaxation volume, Å³": 2.6, "strain energy of the fixed cell, eV": 0.0, "atoms around the guest (x y z from it, Å)": "W 0.96 0.52 1.39; W -1.71 0.53 0.08; W 0.99 -0.80 -1.27; W 0.95 1.77 -1.21; W -0.34 -2.04 1.35; W -1.61 -2.03 -1.20; W -1.62 0.50 -2.46; W -1.61 0.51 2.62; W 2.20 -2.03 1.34; W -0.34 3.04 1.34; W 3.46 0.50 0.08"}, "path": {"about": "These hops can be repeated without end, with any steps between forms that differ by under 0.35 Å, which are taken to have no barrier and aren't listed. Energies here are r²SCAN's with the quicker settings, which can be 0.1 eV or more off, over form A, which is the lowest. A form with no energy wasn't fully relaxed in DFT, and its shape may be a learned potential's.", "forms": {"A": {"energy, eV": 0.0, "form": "The guest lies 1.82 Å from the nearest site, which is one of W.", "guest's nearest atoms' distances, Å": {"W": [1.88, 1.89, 1.89, 1.89]}}, "B": {"energy, eV": 0.09, "form": "The guest lies 1.75 Å from the nearest site, which is one of W.", "guest's nearest atoms' distances, Å": {"W": [1.81, 1.84, 1.86, 1.86]}}}, "hops": [{"from": "A", "to": "B", "in which": "the guest moves 1.2 Å", "top, eV": 0.29}, {"from": "B", "to": "A", "in which": "the guest moves 1.2 Å", "top, eV": 0.29}, {"from": "A", "to": "A", "in which": "the guest moves 0.68 Å", "top, eV": 0.05}]}, "run_times": ["a perfect crystal, relaxed in r²SCAN in VASP, 3 runs (1 to 8 atoms): 75 to 435 s each on 32 vCPUs (AMD EPYC).", "a perfect crystal, relaxed in PBEsol in VASP, 2 runs (1 to 8 atoms): 55 to 154 s each on 32 vCPUs (AMD EPYC).", "a perfect crystal, relaxed in RPBE in VASP, 2 runs (1 to 8 atoms): 168 to 237 s each on 32 vCPUs (AMD EPYC, Intel Xeon).", "a perfect crystal, relaxed in r²SCAN+rVV10 in VASP, 2 runs (1 to 8 atoms): 73 to 271 s each on 32 vCPUs (AMD EPYC).", "a reference gas, relaxed in r²SCAN in VASP, with its vibrations (2 atoms): 197 s on 16 vCPUs (AMD EPYC).", "a reference gas, relaxed in PBEsol in VASP, with its vibrations (2 atoms): 195 s on 16 vCPUs (AMD EPYC).", "a reference gas, relaxed in RPBE in VASP, with its vibrations (2 atoms): 90 s on 16 vCPUs (AMD EPYC).", "a reference gas, relaxed in r²SCAN+rVV10 in VASP, with its vibrations (2 atoms): 550 s on 16 vCPUs (AMD EPYC).", "single points in r²SCAN and r²SCAN+rVV10 in VASP, with Bader charges by critic2, and r²SCAN's levels on the fine mesh, 7 runs (128 to 129 atoms): 5,396 to 12,034 s each on 32 vCPUs (AMD EPYC, Intel Xeon).", "a PBEsol single point in VASP, on the coarse mesh, 7 runs (128 to 129 atoms): 1,543 to 2,504 s each on 16 vCPUs (AMD EPYC, Intel Xeon).", "a RPBE single point in VASP, on the coarse mesh, 7 runs (128 to 129 atoms): 1,717 to 2,906 s each on 16 vCPUs (AMD EPYC, Intel Xeon).", "a search for forms and paths with the learned potential PET-OMat-S 1.0, which only proposes structures (129 atoms): 474 s on 8 vCPUs (AMD EPYC).", "a search for forms and paths with the learned potential PET-MAD-S 1.6, which only proposes structures (129 atoms): 962 s on 8 vCPUs (AMD EPYC).", "the choice of the next runs, with any further paths from the learned potential PET-OMat-S 1.0, 4 runs: 1 to 2 s each on 4 vCPUs (AMD EPYC).", "a r²SCAN single point in VASP, to screen a proposed structure, 7 runs (129 atoms): 1,272 to 2,937 s each on 16 vCPUs (AMD EPYC, Intel Xeon).", "a r²SCAN relaxation in VASP, with the guest's force constants, 3 runs (129 atoms): 4,484 to 7,969 s each on 32 vCPUs (AMD EPYC).", "a r²SCAN search for a saddle in VASP, with the guest's force constants and a descent to its ends, 3 runs (129 atoms): 5,526 to 17,018 s each on 32 vCPUs (AMD EPYC).", "PBEsol single points in VASP, with and without spin, 2 runs (129 atoms): 4,719 to 5,599 s each on 16 vCPUs (AMD EPYC, Intel Xeon)."]}